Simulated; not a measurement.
{"formula": "Sc3Sb2", "space_group": "Pnma", "property": "magnetic ground state among collinear orders", "method": {"name": "r²SCAN", "program": "dft", "known_error": "On metals with no moment on V to Ni or in an f shell in our tests, it told rightly whether a magnet has a net moment or is an antiferromagnet in 4 of 7, gave moments to 7 of 18 that have no magnetic order, and made weak magnets' moments several times too large. Its competing phases and elements may have used any of our builds. Put on one zero, their energies agreed within 0.13 meV per atom in nine of ten, but about one magnetic run in fifty ended in another state."}, "notes": ["The moments are spins alone, and a site's is that within a sphere whose radius is about 0.4 of its atom's shortest bond.", "A label such as Sc1 counts that element's sites, in the structure's order.", "The values with spin–orbit coupling rest on a further run, with no atom moved and the spins started along c. All the others leave it out.", "The polarisation is averaged over about 0.1 eV."], "caution": "Some of these results are doubtful; see the notes after them.", "structure": {"cell": {"a": 11.136, "b": 4.104, "c": 10.775}, "sites": [["Sc", "4c", 0.0484, 0.25, 0.1317], ["Sc", "4c", 0.2266, 0.25, 0.7901], ["Sc", "4c", 0.3663, 0.25, 0.0649], ["Sb", "4c", 0.3122, 0.25, 0.4923], ["Sb", "4c", 0.4856, 0.25, 0.823]], "relaxed_in": "r²SCAN", "starting_structure": "a guess, made by putting other elements into another crystal's structure, and relaxing or resizing it with learned potentials"}, "values": {"magnetic_order": "ferromagnetic", "kind_of_order_is_decided_in_this_method": false, "net_moment_μB_per_formula_unit": 0.9, "magnetisation_T": 0.085, "site_moments_μB": {"Sc1": 0.19, "Sc2": 0.19, "Sc3": 0.17}, "spin_polarisation_at_fermi_level_percent": 2, "with_spin_orbit": {"sizes_of_spin_moments_μB": {"Sc": 0.19}, "net_spin_moment_μB_per_formula_unit": 0.93}, "without_it_on_the_same_k_points": {"sizes_of_spin_moments_μB": {"Sc": 0.19}, "net_spin_moment_μB_per_formula_unit": 0.93}, "list_of_orders": [{"order": "parallel spins", "energy_meV_per_magnetic_atom": 0}, {"order": "spins opposed in all of the Sc2–Sc2 pairs at 4.10 Å (0.3 μB on only 1/3 of the Sc)", "energy_meV_per_magnetic_atom": 2.6}, {"order": "spins opposed in 2/3 of the Sc2–Sc3 pairs at 3.34 Å, all of the Sc1–Sc2 pairs at 3.66 Å and none of the Sc2–Sc2 pairs at 4.10 Å (0.2 μB on only 1/3 of the Sc)", "energy_meV_per_magnetic_atom": 2.9}]}, "ground_state": {"method": "r²SCAN", "program": "dft", "energy_above_hull_meV_per_atom": 42}, "notes_on_the_results": {"notes": ["By their coarse meshes of k-points, the list's energies can be several meV off.", "Learned potentials relaxed some other structures of this formula and put them higher, and DFT didn't calculate them, so one may still be lower.", "The magnetic order is undecided, since the lowest states are too close to rank with confidence. One of them has opposed spins and no net moment, and the values are for another. DFT often gives a metal weak moments that the real one lacks, so this one's may not be real.", "This is the lowest state found from 59 collinear starts. The list's distances and energies, per Sc, are from rougher runs with fewer k-points, on the structure relaxed from parallel spins. With the full k-points, and relaxed only where that promised a gain, the best other state lies 2.3 meV per Sc higher. The list leaves out further states, from +3.6 up."]}}